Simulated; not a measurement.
{"formula": "Ti2Zn5Sn", "space_group": "Pbam", "property": "plasma frequency and Fermi velocity", "method": {"name": "r²SCAN", "program": "The DFT code and BoltzTraP2 26.3.1", "known_error": "In our tests on 28 metals, its plasma frequencies missed the measured ones by 13% in the median and were mostly too high, most of all in the magnets Fe and FeSn, at 1.7 and 2.6 times the measured."}, "notes": ["BoltzTraP2 interpolated the bands from 1000 irreducible k-points. The sums over the Fermi surface are at 300 K, without spin–orbit coupling. The plasma frequency is Drude's, unscreened. All electrons are taken to have one mean free path λ, which isn't calculated. Correlations that make electrons heavier are left out."], "structure": {"cell": {"a": 5.635, "b": 11.229, "c": 3.934}, "sites": [["Ti", "4g", 0.2457, 0.3756, 0], ["Zn", "2b", 0, 0, 0.5], ["Zn", "4g", 0.231, 0.1335, 0], ["Zn", "4h", 0.0047, 0.7576, 0.5], ["Sn", "2d", 0, 0.5, 0.5]], "relaxed_in": "r²SCAN", "starting_structure": "a guess, made by putting other elements into another crystal's structure, and relaxing or resizing it with learned potentials"}, "values": {"plasma_frequency_eV": 4.0, "rms_fermi_velocity_1e5_m_per_s": 4.79, "resistivity_times_mean_free_path_1e-16_ohm_m2": 17.1, "lowest_plasma_frequency_eV": 3.63, "highest_plasma_frequency_eV": 4.25, "resistivity_times_mean_free_path_along_best_axis_1e-16_ohm_m2": 15.4, "resistivity_times_mean_free_path_along_worst_axis_1e-16_ohm_m2": 18.8}, "ground_state": {"method": "r²SCAN", "program": "dft", "energy_above_hull_meV_per_atom": 0, "magnetic_order": "none"}, "notes_on_the_results": {"notes": ["The plasma frequency is 4.25 eV along c, 4.08 along b and 3.63 along a, with a root mean square of 4.00. On their own k-mesh, these sums have 0.41 states per eV and atom at the Fermi level.", "The resistivity times λ is 15.4 × 10⁻¹⁶ Ω m² along c, 17.4 along b and 18.8 along a, with a harmonic mean of 17.1."]}, "run_times": {"this_property": ["r²SCAN single point with band energies, 7 runs (16 atoms, 180 k-points): from 12 s (bands at 64 k-points) to 55 s (bands at 1,000 k-points) on 16 vCPUs (AMD EPYC), summing to 3.4 min.", "BoltzTraP2, band interpolation and Boltzmann transport, 4 runs (16 atoms, 9 bands): from 4 s (64 irreducible k-points) to 10 s (1,000 irreducible k-points) on 4 vCPUs (AMD EPYC), summing to 29 s.", "Together these used 56 vCPU-minutes."]}}